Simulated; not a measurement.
{"subject": "Segregation of W to the Σ5 (310)[001] symmetric tilt boundary of Cu (fcc)", "series": ["Guests at the Σ5 (310)[001] symmetric tilt boundary of Cu (fcc), in which the guest changes", "W at the grain boundaries of Cu (fcc), in which the boundary changes", "W at the Σ5 (310)[001] symmetric tilt boundary of fcc metals, in which the host changes"], "method": "Plane-wave PAW r²SCAN, at a cutoff of 450 eV, with no spin–orbit coupling, zero-point energy or entropy. The periodic cell has 160 sites and one guest for every 0.81 nm² of the boundary, 9.1 Å from its images. Its size is fixed, and its second boundary, whose atoms are held, is 11.6 Å away. The learned potential PET-MAD proposed forms at the boundary from 22 starts. r²SCAN relaxed 7 of those forms, mostly the likeliest to be lowest. The perfect crystal, in a cell of 108 sites, was searched likewise. The starts had the guest both on sites and in holes, and an atom that it replaces goes to the perfect crystal. A guest beside a vacancy wasn't tried, and a large one may lie lower there. Relaxations ran to 0.015 eV/Å, looser than the program's default, on 4 k-points with a Gaussian smearing of 0.25 eV. Each energy is a single point on 32 k-points, at a smearing of 0.15 eV, with a search for lower electronic states, extrapolated to no smearing. In those the program solves a few k-points and interpolates to the rest, which isn't its default, and the search's trials take a coarser mesh. The other cells' meshes are about as dense. The other methods are such single points on r²SCAN's lowest structures, scaled to their own volume of Cu: PBEsol (360 eV, lengths × 0.9964) and RPBE (360 eV, lengths × 1.0269). Neighbours are an element's atoms up to 1.25 times as far as its nearest. A segregation energy is a form's energy less that of the guest's lowest form in the perfect crystal, so a negative one means that the boundary binds it. Whether the guest would dissolve or precipitate isn't tested.", "known_errors": "In our tests on 14 cases in metals, twice the area moved the lowest segregation energy by 0.04 eV on average (6% of the mean size, and at most 0.20 eV), and the change in the work of separation by 0.05 eV on average (5% of the mean size, and at most 0.39 eV). Harder searches on other potentials found a form over 0.05 eV lower, in the bulk or at the boundary, in none of 40 random cases, and on the faces in 1 of 40.", "lab_check": "This sort missed its lab check, of segregation energies in metals. Differences between guests' enthalpies in one metal were off by 0.43 eV, or 139% of their measured size. The median of three of our higher-energy boundaries stood for a polycrystal. Ours is the lowest site's energy at 0 K, while a measurement is made hot, and averages over many sites.", "clean_boundary": {"method": "r²SCAN", "crystal": "fcc", "sigma": 5, "disorientation_deg": 36.87, "energy_J_m2": 0.972, "excess_volume_A": 0.33, "work_of_separation_J_m2": 2.82, "roomiest_hole_radius_A": 2.03, "roomiest_hole_radius_in_the_bulk_A": 1.79, "repeat_in_coincidence_cells": 1, "found_by": "A search of 1,189 trials on interatomic potentials, ranked by the learned PET-MAD, varied the grains' slide, the boundary's number of atoms and its repeat, at the crystal's composition. r²SCAN relaxed the lowest candidates, and this is the lowest of those that ended soundly, or the simplest that ties with it."}, "in_the_perfect_crystal": [{"form": "in place of Cu", "r²SCAN": {"site_without_the_guest": {"neighbours": "12 Cu at a mean 2.53 Å", "Voronoi_volume_A3": 11.4}, "guest_to_neighbours_A": {"Cu": [2.57, 2.57, 2.57, 2.57, 2.57, 2.57, 2.57, 2.57, 2.57, 2.57, 2.57, 2.57]}, "guest_Voronoi_volume_A3": 12.0, "largest_move_of_the_host_A": 0.04, "guest_Bader_charge_e": 0.57, "guest_Hirshfeld_moment_muB": 0.0}, "PBEsol": {"guest_Hirshfeld_moment_muB": 0.0}, "RPBE": {"guest_Hirshfeld_moment_muB": 0.0}}], "at_the_boundary": [{"form": "in place of Cu, on the plane (the roomiest site)", "such_places_per_nm2": 4.95, "r²SCAN": {"site_without_the_guest": {"neighbours": "14 Cu at a mean 2.75 Å", "Voronoi_volume_A3": 14.1}, "guest_to_neighbours_A": {"Cu": [2.63, 2.63, 2.67, 2.67, 2.67, 2.67, 2.8, 2.81, 2.81, 2.82, 2.82, 2.82, 2.86, 2.87]}, "guest_Voronoi_volume_A3": 14.3, "largest_move_of_the_host_A": 0.06, "guest_Bader_charge_e": 0.66, "guest_Hirshfeld_moment_muB": 0.0, "segregation_energy_eV": -0.72}, "PBEsol": {"guest_Hirshfeld_moment_muB": 0.0}, "RPBE": {"guest_Hirshfeld_moment_muB": 0.0}}, {"form": "in place of Cu, 2.1 Å from the plane", "such_places_per_nm2": 9.89, "r²SCAN": {"site_without_the_guest": {"neighbours": "12 Cu at a mean 2.56 Å", "Voronoi_volume_A3": 11.8}, "guest_to_neighbours_A": {"Cu": [2.49, 2.5, 2.56, 2.56, 2.57, 2.57, 2.59, 2.6, 2.62, 2.63, 2.73, 2.74]}, "guest_Voronoi_volume_A3": 12.4, "largest_move_of_the_host_A": 0.12, "guest_Bader_charge_e": 0.59, "guest_Hirshfeld_moment_muB": 0.0, "segregation_energy_eV": -0.35}}, {"form": "in place of Cu, 2.7 Å from the plane", "such_places_per_nm2": 9.89, "r²SCAN": {"site_without_the_guest": {"neighbours": "12 Cu at a mean 2.55 Å", "Voronoi_volume_A3": 11.6}, "guest_to_neighbours_A": {"Cu": [2.5, 2.51, 2.55, 2.55, 2.57, 2.58, 2.59, 2.59, 2.6, 2.6, 2.61, 2.74]}, "guest_Voronoi_volume_A3": 12.2, "largest_move_of_the_host_A": 0.12, "guest_Bader_charge_e": 0.58, "guest_Hirshfeld_moment_muB": 0.0, "segregation_energy_eV": -0.24}}, {"form": "in place of Cu, 1.6 Å from the plane", "such_places_per_nm2": 9.89, "r²SCAN": {"site_without_the_guest": {"neighbours": "11 Cu at a mean 2.54 Å", "Voronoi_volume_A3": 12.2}, "guest_to_neighbours_A": {"Cu": [2.49, 2.49, 2.56, 2.56, 2.59, 2.6, 2.6, 2.63, 2.64, 2.64, 2.76, 2.95]}, "guest_Voronoi_volume_A3": 13.0, "largest_move_of_the_host_A": 0.14, "guest_Bader_charge_e": 0.63, "guest_Hirshfeld_moment_muB": 0.0, "segregation_energy_eV": -0.22}}, {"form": "in place of Cu, 3.3 Å from the plane", "such_places_per_nm2": 9.89, "r²SCAN": {"site_without_the_guest": {"neighbours": "12 Cu at a mean 2.53 Å", "Voronoi_volume_A3": 11.4}, "guest_to_neighbours_A": {"Cu": [2.51, 2.56, 2.56, 2.57, 2.58, 2.58, 2.58, 2.58, 2.58, 2.59, 2.59, 2.59]}, "guest_Voronoi_volume_A3": 12.0, "largest_move_of_the_host_A": 0.11, "guest_Bader_charge_e": 0.6, "guest_Hirshfeld_moment_muB": 0.0, "segregation_energy_eV": -0.22}}, {"form": "on a site of Cu, whose atom it has pushed into a hole, 1.6 Å from the plane", "such_places_per_nm2": 9.89, "r²SCAN": {"site_without_the_guest": {"neighbours": "11 Cu at a mean 2.54 Å", "Voronoi_volume_A3": 12.2}, "guest_to_neighbours_A": {"Cu": [2.45, 2.52, 2.52, 2.52, 2.53, 2.54, 2.57, 2.57, 2.62, 2.67, 2.68, 2.79]}, "guest_Voronoi_volume_A3": 12.1, "largest_move_of_the_host_but_for_the_pushed_atom_A": 0.45, "guest_Bader_charge_e": 0.6, "guest_Hirshfeld_moment_muB": 0.0, "segregation_energy_eV": 0.25}}, {"form": "in place of Cu, on the plane (the tightest site)", "such_places_per_nm2": 4.95, "r²SCAN": {"site_without_the_guest": {"neighbours": "10 Cu at a mean 2.47 Å", "Voronoi_volume_A3": 11.4}, "guest_to_neighbours_A": {"Cu": [2.5, 2.5, 2.5, 2.5, 2.51, 2.51, 2.54, 2.54, 2.62, 2.62]}, "guest_Voronoi_volume_A3": 12.4, "largest_move_of_the_host_A": 0.1, "guest_Bader_charge_e": 0.52, "guest_Hirshfeld_moment_muB": 0.0, "segregation_energy_eV": 0.39}}], "lowest_form": {"segregation_energy_eV": {"r²SCAN": -0.72, "PBEsol": -0.72, "RPBE": -0.45}, "agreement": "The methods agree on the sign. In r²SCAN, PBEsol and RPBE the boundary binds the guest. They span 0.27 eV, or 38% of the largest."}, "cohesion": {"method": "The cell is parted at the weakest cut that was found for the clean boundary (others may be as weak) by 13 Å of vacuum, with a dipole correction, and relaxed. The change in the work of separation is the guest's energy on the faces less that in its lowest form at the boundary (Rice and Wang's measure), so a positive one strengthens it and a negative one embrittles it. This is ideal brittle parting, with no plasticity, and it matters only as far as the guest gathers there. r²SCAN relaxed 4 of the potential's forms on the faces.", "lab_check": "This sort passed its lab check, of the sign of a guest's effect on cohesion in metals. Most of those measurements are loose, and the size of the change is unchecked.", "with_the_guest_in_its_lowest_form_on_or_just_under_either_face": {"form": "in place of Cu, 2.0 Å beneath the outermost plane of a face", "r²SCAN": {"site_without_the_guest": {"neighbours": "12 Cu at a mean 2.52 Å", "Voronoi_volume_A3": 11.2}, "guest_to_neighbours_A": {"Cu": [2.45, 2.52, 2.52, 2.55, 2.57, 2.57, 2.59, 2.59, 2.59, 2.59, 2.59, 2.61]}, "guest_Voronoi_volume_A3": 11.9, "largest_move_of_the_host_A": 0.14, "guest_Bader_charge_e": 0.62, "guest_Hirshfeld_moment_muB": 0.0, "change_in_work_function_eV": -0.07, "segregation_energy_eV": -0.41}, "PBEsol": {"guest_Hirshfeld_moment_muB": 0.0}, "RPBE": {"guest_Hirshfeld_moment_muB": 0.0}, "change_in_work_of_separation_eV_per_guest": {"r²SCAN": 0.32, "PBEsol": 0.33, "RPBE": 0.08}, "at_this_coverage": {"r²SCAN": {"J_m2": 0.06, "percent_of_the_clean_work": 2.2}}, "agreement": "The methods agree on the sign. In r²SCAN, PBEsol and RPBE it raises the work of separation of the boundary. They span 0.25 eV, or 76% of the largest."}, "with_the_guest_left_where_that_cut_finds_it": {"form": "in place of Cu, 0.4 Å beneath the outermost plane of a face, though open to the vacuum", "r²SCAN": {"site_without_the_guest": {"neighbours": "8 Cu at a mean 2.49 Å"}, "guest_to_neighbours_A": {"Cu": [2.55, 2.55, 2.56, 2.56, 2.57, 2.57, 2.57, 2.61]}, "largest_move_of_the_host_A": 0.1, "guest_Bader_charge_e": 0.45, "guest_Hirshfeld_moment_muB": 1.76, "change_in_work_function_eV": 0.05, "segregation_energy_eV": 0.91}, "PBEsol": {"guest_Hirshfeld_moment_muB": 0.63}, "RPBE": {"guest_Hirshfeld_moment_muB": 1.76}, "change_in_work_of_separation_eV_per_guest": {"r²SCAN": 1.63, "PBEsol": 1.77, "RPBE": 1.54}, "at_this_coverage": {"r²SCAN": {"J_m2": 0.32, "percent_of_the_clean_work": 11.5}}, "agreement": "The methods agree on the sign. In r²SCAN, PBEsol and RPBE it raises the work of this parting, which isn't the easiest. They span 0.23 eV, or 13% of the largest."}}, "structure": {"about": "The lowest form at the boundary, relaxed in r²SCAN, in Å, from the guest outwards. The boundary is normal to z.", "cell": [[7.151, 5.654, 0.0], [-7.151, 5.654, 0.0], [0.0, 0.0, 23.268]], "atoms": "W 0.00 0.00 0.00; Cu -1.82 -1.89 0.00; Cu 1.82 -1.90 -0.01; Cu 1.80 1.60 -1.15; Cu 1.80 1.60 1.15; Cu -1.81 1.59 -1.15; Cu -1.81 1.60 1.15; Cu 1.77 -0.65 2.08; Cu 0.00 -2.36 1.53; Cu -1.78 -0.65 2.08; Cu 1.77 -0.65 -2.09; Cu 0.00 -2.36 -1.54; Cu -1.78 -0.65 -2.09; Cu 0.00 1.01 2.68; Cu 0.00 1.01 -2.68; Cu 3.54 0.00 -0.01; Cu -3.55 0.00 0.00; Cu 0.00 3.31 1.54; Cu 0.00 3.31 -1.54; Cu 0.00 -1.23 3.82; Cu -0.01 -1.23 -3.83; Cu 1.82 3.83 0.00; Cu -1.82 3.83 0.00; Cu 3.57 -2.35 1.59; Cu -3.57 -2.35 1.59; Cu 3.57 -2.35 -1.60; Cu -3.57 -2.35 -1.60; Cu 3.57 1.00 2.72; Cu 3.57 1.00 -2.73; Cu -3.58 1.00 2.72; Cu -3.58 1.00 -2.73; Cu 1.80 -4.11 1.15; Cu -1.81 -4.10 -1.15; Cu 1.80 -4.11 -1.16; Cu -1.81 -4.10 1.15; Cu 1.78 2.75 3.30; Cu 1.78 2.75 -3.31; Cu -1.79 2.75 3.30; Cu -1.79 2.75 -3.30; Cu 1.78 -2.91 3.28; Cu -1.79 -2.91 3.28; Cu 1.78 -2.91 -3.29; Cu -1.79 -2.91 -3.29; Cu 1.78 0.46 4.39; Cu -1.79 0.46 4.39; Cu 1.78 0.46 -4.39; Cu -1.79 0.46 -4.40; Cu 0.00 -4.65 2.70; Cu 3.57 -1.23 3.84; Cu 0.00 -4.65 -2.71; Cu -3.57 -1.23 3.84; Cu 3.57 -1.23 -3.84; Cu -3.58 -1.23 -3.84; Cu -0.01 2.15 4.97; Cu -0.01 2.15 -4.98; Cu 0.00 5.64 -0.01; Cu 5.36 -0.67 2.11; Cu 5.36 -0.66 -2.12; Cu -5.37 -0.66 2.11; Cu -5.37 -0.66 -2.12; Cu 0.00 4.41 3.83; Cu -0.01 4.41 -3.84; Cu 0.00 -3.50 4.97; Cu -0.01 -3.50 -4.97; Cu 1.78 -1.80 5.54; Cu -1.79 -1.80 5.53; Cu -0.01 -0.11 6.09; Cu 1.78 -1.80 -5.54; Cu -1.79 -1.80 -5.54; Cu -0.01 -0.11 -6.10; Cu 3.57 2.16 4.98; Cu 3.57 2.16 -4.98; Cu -3.58 2.16 4.98; Cu -3.58 2.16 -4.98; Cu 5.36 0.46 4.39; Cu 5.36 0.46 -4.40; Cu -5.37 0.46 4.39; Cu -5.37 0.45 -4.40; Cu 1.78 3.86 5.55; Cu -1.79 3.86 5.55; Cu 1.78 3.85 -5.55; Cu -1.79 3.85 -5.55; Cu 3.57 -0.11 6.09; Cu -3.58 -0.11 6.09; Cu 3.57 -0.11 -6.10; Cu 1.78 1.59 6.66; Cu -3.58 -0.11 -6.10; Cu -1.79 1.59 6.66; Cu 1.78 1.59 -6.66; Cu -1.79 1.59 -6.66; Cu -0.01 -2.37 7.24; Cu -0.01 -2.37 -7.25; Cu -0.01 3.29 7.25; Cu -0.01 3.29 -7.25; Cu 1.78 -4.06 6.66; Cu -1.79 -4.06 6.66; Cu 1.78 -4.06 -6.67; Cu -1.79 -4.06 -6.67; Cu 1.78 -0.68 7.80; Cu -1.79 -0.68 7.80; Cu 1.78 -0.68 -7.81; Cu -1.79 -0.68 -7.81; Cu -0.01 5.54 6.09; Cu -0.01 5.54 -6.10; Cu -0.01 1.00 8.34; Cu -0.01 1.00 -8.34; Cu 3.57 -2.36 7.24; Cu 3.57 -2.36 -7.25; Cu -3.58 -2.36 7.24; Cu -3.58 -2.37 -7.25; Cu 3.57 1.00 8.34; Cu 3.57 1.00 -8.35; Cu -3.58 1.00 8.34; Cu -3.58 1.00 -8.35; Cu 5.36 -0.67 7.80; Cu 5.36 -0.67 -7.81; Cu -5.37 -0.67 7.80; Cu -5.37 -0.67 -7.81; Cu 1.78 2.74 8.93; Cu -1.80 2.74 8.92; Cu 1.78 2.74 -8.93; Cu -1.80 2.74 -8.93; Cu -0.01 -4.65 8.34; Cu -0.01 -4.65 -8.35; Cu 1.78 -2.91 8.93; Cu -1.80 -2.91 8.93; Cu 1.78 -2.91 -8.93; Cu -1.79 -2.91 -8.93; Cu -0.01 -1.25 9.53; Cu -0.01 -1.25 -9.54; Cu 1.78 0.45 10.07; Cu -1.80 0.45 10.07; Cu 1.78 0.45 -10.07; Cu -1.80 0.45 -10.07; Cu 3.57 -1.25 9.53; Cu -3.58 -1.25 9.53; Cu 3.57 -1.25 -9.54; Cu -3.58 -1.25 -9.54; Cu -0.01 4.40 9.53; Cu -0.01 4.40 -9.54; Cu -0.01 2.17 10.48; Cu -0.01 2.17 -10.49; Cu -0.01 -3.48 10.48; Cu -0.01 -3.48 -10.49; Cu 3.57 2.17 10.48; Cu 3.57 2.17 -10.49; Cu -3.58 2.17 10.48; Cu -3.58 2.17 -10.49; Cu 5.36 0.45 10.07; Cu 5.36 0.45 -10.07; Cu -5.37 0.45 10.07; Cu -5.37 0.45 -10.07; Cu -0.01 -0.06 11.63; Cu 1.78 -1.90 11.63; Cu -1.80 -1.90 11.63; Cu 3.57 -0.06 11.63; Cu -3.58 -0.06 11.63; Cu 1.78 3.76 11.63; Cu -1.80 3.76 11.63; Cu -0.01 5.59 11.63"}, "run_times": ["relaxations with the learned potential PET-MAD, which propose the guest's sites, 3 runs (108 to 160 atoms): 102 to 264 s each on 16 vCPUs (AMD EPYC, Intel Xeon).", "r²SCAN relaxation, 6 runs (108 to 160 atoms): 95 to 440 s each on 8 vCPUs (AMD EPYC).", "r²SCAN single point, with a search for lower electronic states, in the DFT code (108 atoms): 354 s on 16 vCPUs (AMD EPYC).", "r²SCAN single point, with a search for lower electronic states, in the DFT code, 11 runs (108 to 160 atoms): 29 to 87 s each on one H200.", "PBEsol stresses of the perfect crystal, for its lattice, in the DFT code (1 atoms): 4 s on 16 vCPUs (AMD EPYC).", "PBEsol single point, with a search for lower electronic states, in the DFT code, 2 runs (108 atoms): 319 to 546 s each on 8 vCPUs (AMD EPYC, Intel Xeon).", "RPBE stresses of the perfect crystal, for its lattice, in the DFT code (1 atoms): 5 s on 16 vCPUs (AMD EPYC).", "RPBE single point, with a search for lower electronic states, in the DFT code, 2 runs (108 atoms): 466 to 915 s each on 8 vCPUs (AMD EPYC).", "r²SCAN relaxation, 6 runs (160 atoms): 13 to 27 s each on one H200.", "r²SCAN relaxation, 5 runs (160 to 161 atoms): 14 to 24 s each on one H100.", "r²SCAN relaxation, 2 runs (160 atoms): 147 to 328 s each on 16 vCPUs (AMD EPYC).", "r²SCAN single point, with a search for lower electronic states, in the DFT code (161 atoms): 43 s on one H100.", "PBEsol single point, with a search for lower electronic states, in the DFT code, 2 runs (160 atoms): 30 to 43 s each on one H200.", "PBEsol single point, with a search for lower electronic states, in the DFT code, 2 runs (160 atoms): 26 to 38 s each on one H100.", "RPBE single point, with a search for lower electronic states, in the DFT code, 4 runs (160 atoms): 26 to 39 s each on one H200.", "PBEsol single point, with a search for lower electronic states, in the DFT code (160 atoms): 970 s on 16 vCPUs (AMD EPYC).", "RPBE single point, with a search for lower electronic states, in the DFT code (160 atoms): 917 s on 16 vCPUs (AMD EPYC)."]}